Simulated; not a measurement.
{"formula": "Y6Cu8P8O3", "space_group": "C222", "property": "orbital make-up of the electronic states", "method": {"name": "r²SCAN, with Löwdin's projections of the states", "program": "our DFT code", "known_error": "In our tests on 61 crystals, our DFT code and VASP agreed within 0.05 eV on a centre and 1 point on a share nine times in ten, but another choice of orbitals often changes a share by 10 to 60% of itself, and typically moves a centre by 0.1 eV, or by 0.3 for an early metal's d and 0.7 for a metal's p."}, "notes": ["Our DFT code projects the states on free atoms' orbitals, made orthogonal by Löwdin's method, and our own script averages over energy, so counts and shares are approximate.", "A shell's centre is the mean energy of the middle 80% of its filled states, over all its element's atoms, and its marks are the means around their 10% and 90% points. Its count includes its share of the bonds, so a formally empty shell has one too.", "What a shell has below the lowest energy that is counted, as in the 2s bands of N, O and F, is left out, so its count can be short.", "Energies are from the Fermi level, and states are counted down to −12 eV. A shell may have gaps between its marks, so its centre is a mean and needn't be a level. Weight in a distant band can pull a mark far out, and the centre too.", "Densities of states are of both spins, and are converged to about 5%, except beside narrow peaks and in dips. Those at the Fermi level are averaged over about 0.1 eV, so beside a steep edge they take in its tail.", "The rest of the states lies in shells that aren't named, such as most elements' outer s, or in no orbital, as between the atoms. Most metals' empty p shells aren't projected on, so their neighbours' counts and shares take in part of that weight.", "The d shell of Y is wide enough to take in part of the neighbours' states, so its weight in the filled states and at the Fermi level can be too high."], "structure": {"cell": {"a": 5.446, "b": 26.042, "c": 5.445}, "sites": [["Y", "4k", 0.25, 0.25, 0.2501], ["Y", "8l", 0.2328, 0.4524, 0.7672], ["Cu", "4g", 0, 0.1525, 0], ["Cu", "4g", 0, 0.3484, 0], ["Cu", "4h", 0, 0.1558, 0.5], ["Cu", "4h", 0, 0.3475, 0.5], ["P", "8l", 0.2417, 0.1014, 0.2585], ["P", "8l", 0.248, 0.2936, 0.7528], ["O", "2a", 0, 0, 0], ["O", "2b", 0, 0.5, 0], ["O", "2c", 0.5, 0, 0.5]], "relaxed_in": "r²SCAN", "starting_structure": "a guess, made by putting other elements into another crystal's structure, and relaxing or resizing it with learned potentials"}, "values": {"filled_shells": {"Y 4d": {"electrons_per_atom": 1.8, "centre_eV": -4.05, "lower_mark_eV": -8.2, "upper_mark_eV": -1.1}, "Cu 3d": {"electrons_per_atom": 9.7, "centre_eV": -3.9, "lower_mark_eV": -5.3, "upper_mark_eV": -2.3}, "P 3p": {"electrons_per_atom": 4.0, "centre_eV": -4.35, "lower_mark_eV": -7.1, "upper_mark_eV": -1.2}, "O 2p": {"electrons_per_atom": 4.9, "centre_eV": -4.68, "lower_mark_eV": -5.9, "upper_mark_eV": -3.2}}, "states_at_the_fermi_level_per_eV_per_atom": 0.17, "mean_states_per_eV_per_atom_in_ranges_from_the_fermi_level": {"−1.5 to 0 eV": 0.27, "−0.3 to 0 eV": 0.19, "0 to 0.3 eV": 0.25, "0 to 1.5 eV": 0.24}, "shares_at_the_fermi_level_percent": {"P 3p": 43, "Y 4d": 24, "Cu 3d": 16, "O 2p": 1, "the rest": 16}, "states_at_the_fermi_level_per_eV_per_atom_of_its_element": {"Y 4d": 0.18, "Cu 3d": 0.085, "P 3p": 0.24, "O 2p": 0.019}}, "ground_state": {"method": "r²SCAN", "program": "our DFT code", "energy_above_hull_meV_per_atom": 69, "magnetic_order": "none"}, "notes_on_the_results": {"notes": ["Within 1.5 eV of the Fermi level the density of states, per eV and atom and averaged over about 0.1 eV, is highest (0.45) at −1.40 eV. Within 1.5 eV of the Fermi level it is lowest (0.10) at +0.95 eV."]}, "run_times": {"this_property": ["Our DFT code, r²SCAN single point with density of states (25 atoms, 7×7×7 k-mesh, 2,028-point k-mesh for the density of states): 12 min on 16 vCPUs (Intel Xeon)."]}}